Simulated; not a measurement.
{"material": "Pnma LaGaO₃(001) on F-43m GaSb(110)", "family": "junctions of semiconductors and insulators", "design": {"substrate": "GaSb", "film": "LaGaO3", "fit": 1}, "method": "One abrupt interface between two stoichiometric slabs in vacuum, at 0 K, with the film strained to the substrate. Indices are on the axes of each space group's standard setting. Each crystal was relaxed beforehand in r²SCAN+rVV10 in VASP. The learned potential PET-MAD ranked its faces and endings, and with D3 chose the arrangement, and but for magnetic metals and some other magnets set the film's thinning and inner displacements and each slab's far face, which DFT holds as they are. r²SCAN+rVV10 in our DFT code (PAW, 480 eV, dipole correction) relaxed up to 6 Å on each side of the interface, and the same atoms of each slab alone, for up to three pairs of endings. The values are those of the pair with the highest work of separation less the cost of its two cuts, which is the potential's less what the bare slabs gain in DFT. Band edges are those of the unstrained bulk crystals in HSE06, plus any spin–orbit shift from r²SCAN in VASP, lined up by the atoms' potentials in each slab's middle, and followed to the interface along any field there.", "check_against_measurements": {"summary": "The valence offsets were compared with published measurements on 103 pairs, whatever face was measured, and the conduction offsets on 40, many of them derived from measured gaps. They were 0.91 and 0.93 eV off (root mean square). Half of the valence offsets were within 0.38 eV, but 19 missed by over 1 eV, and the worst by 3.9 eV. Sorted afterwards, those with a face that is said to be made neutral by a partly filled plane, or with a warning of a field, did no better than predicting no change, and those with a gap of over 6 eV were about 1.2 eV off. The work and the dipole are unchecked. About a fifth of the library was added after this comparison: most of its magnets, ordered alloys and semimetals, every crystal of over 24 atoms, and those with Pr, Nd or a noble gas.", "properties": {"valence offset": {"bar": "missed, with a mean error in a change of 0.92 eV, against a bar of 0.35 and 1.76 for predicting no change", "least_change_taken_as_resolved": "0.95 eV"}, "conduction offset": {"bar": "missed, with a mean error in a change of 0.70 eV, against a bar of 0.35 and 1.42 for predicting no change", "least_change_taken_as_resolved": "0.95 eV"}}}, "known_limit": "Our DFT code often warns that a k-mesh, which is shifted off Γ, lacks the crystal's symmetry. For 107 bulk crystals with that warning, the HSE06 gaps were within 0.1 eV of VASP's. Its effect on the slabs is untested.", "warnings": ["Nothing tests how far the two crystals would react in time, or whether this interface could be grown. Other faces, endings or oxygen contents can give very different values."], "caution": "Some of these results are doubtful; see the notes after them.", "substrate": {"formula": "GaSb", "space_group": "F-43m", "lattice_lengths_A": [6.11, 6.11, 6.11], "face": "(110)", "cells_in_the_ending": 1, "outer_planes_before_relaxing": "GaSb, GaSb at 2.2 Å", "on_the_relaxed_bare_face": "each element's outermost atom lies at a depth of 0.0 Å for Sb and 0.8 Å for Ga", "hse06_gap_eV": 0.61, "r2scan_rvv10_gap_without_spin_orbit_coupling_eV": 0.49, "spin_orbit_coupling_included": true, "bare_ionisation_energy_eV": 4.57, "bare_electron_affinity_eV": 3.95}, "film": {"formula": "LaGaO3", "space_group": "Pnma", "lattice_lengths_A": [5.491, 7.771, 5.51], "face": "(001)", "cells_in_the_ending": 1, "outer_planes_before_relaxing": "O₂, O at 1.1 Å, La₂Ga₂ at 1.5 Å, O at 1.9 Å (the cut goes through a plane of O₄, and leaves it partly filled, with O₂)", "on_the_relaxed_bare_face": "each element's outermost atom lies at a depth of 0.0 Å for O, 0.9 Å for La and 1.1 Å for Ga", "note": "The lattice lengths are the unstrained crystal's, and the bare levels the strained film's.", "hse06_gap_eV": 5.5, "r2scan_rvv10_gap_without_spin_orbit_coupling_eV": 4.46, "spin_orbit_coupling_included": true, "bare_ionisation_energy_eV": 7.88, "bare_electron_affinity_eV": 2.38}, "fit": "2 cells of LaGaO₃(001) on 3 of GaSb(110), with [010] along [1-1-2], in 79.2 Å² and 206 atoms; the film is strained by −3.6% and −3.7% in the plane and +2.9% along its normal", "values": {"valence_offset_eV": -3.71, "conduction_offset_eV": 1.18, "work_of_separation_J_per_m2": 0.77, "shortest_distance_across_A": 1.93, "interface_dipole_eV": -0.4, "alignment": "straddling (type I), with the lower conduction edge in GaSb and the higher valence edge in GaSb"}, "standard_errors": {"valence_offset_eV": 0.1, "conduction_offset_eV": 0.1, "interface_dipole_eV": 0.06, "shortest_distance_across_A": 0.02}, "definitions": {"valence_offset_eV": "The film's valence edge less the substrate's.", "conduction_offset_eV": "The film's conduction edge less the substrate's.", "work_of_separation_J_per_m2": "The energy to part the interface into two relaxed slabs, with the film still strained.", "shortest_distance_across_A": "The shortest distance between an atom of the substrate and one of the film.", "interface_dipole_eV": "How far joining raises the film's levels against the substrate's, from where a common vacuum level puts them.", "standard_errors": "Rough allowances for tied endings, a field in a slab, charge in r²SCAN's bands or a semimetal's gap on the k-mesh. They aren't statistical, and leave out the method's own error."}, "search": ["the learned potential PET-MAD, with D3's dispersion, relaxed 64 placings of 2 pairs of endings, and has a work of separation of 0.78 J/m² for this one", "GaSb ends, before relaxing and in one cell of its face, in GaSb, GaSb at 2.2 Å", "LaGaO₃ ends, before relaxing and in one cell of its face, in O₂, O at 1.1 Å, La₂Ga₂ at 1.5 Å, O at 1.9 Å (the cut goes through a plane of O₄, and leaves it partly filled, with O₂)"], "other_endings": ["in the same DFT with LaGaO₃ ending in O₂, O at 0.9 Å, La₂Ga₂ at 1.2 Å, O at 1.6 Å (the cut goes through a plane of O₄, and leaves it partly filled, with O₂), which ranks 0.02 J/m² behind: valence offset −3.51 eV, conduction offset +1.38 eV, dipole −0.29 eV and work of separation 0.76 J/m², with a bare ionisation energy of 7.80 eV for LaGaO₃ and O–Ga nearest across (its joined cell's furthest atom, of O, moved 2.37 Å; less sure, for a rearranged joined cell)", "another pair of endings ties with the first, in this ranking or in the potential's alone, so its values could have come first"], "bonding": "shortest distance across 1.93 Å (O–Ga, the film's atom first); contacts within 1.17 times their covalent radii and 0.7 Å of both atoms' shortest: O–Ga 3.8 per nm² at 1.93–2.06 Å, Ga–Sb 2.5 per nm² at 2.91–2.95 Å, La–Sb 3.8 per nm² at 3.17–3.52 Å", "structure": {"cell_A": [[4.32, 6.11, 0.0], [-8.64, 6.11, 0.0], [0.0, 0.0, 56.0]], "symbols": "Ga Sb Ga Sb Ga Sb Ga Sb Ga Sb Ga Sb Ga Sb Ga Sb Ga Sb Ga Sb Ga Sb Ga Sb Ga Sb Ga Sb Ga Sb Ga Sb Ga Sb Ga Sb Ga Sb Ga Sb Ga Sb Ga Sb Ga Sb Ga Sb Ga Sb Ga Sb Ga Sb Ga Sb Ga Sb Ga Sb Ga Sb Ga Sb Ga Sb O O O La Ga Ga La O O O O O O La Ga Ga La O O O O O O La Ga Ga La O O O O O O La Ga Ga La O O O O O O La Ga Ga La O O O O O O La Ga Ga La O O O O O O La Ga Ga La O O O O O O La Ga Ga La O O O O O O La Ga Ga La O O O O O O La Ga Ga La O O O O O O La Ga Ga La O O O O O O La Ga Ga La O O O O O O La Ga Ga La O O O O O O La Ga Ga La O O O", "substrate_atoms": 66, "positions_from_the_learned_potential_A": [[-0.01, 6.57, 7.38], [-2.17, 7.85, 6.6], [-2.16, 9.14, 8.94], [-4.32, 4.57, 9.07], [-4.32, 6.12, 11.21], [-2.16, 7.66, 11.17], [-2.16, 9.16, 13.36], [-4.32, 10.69, 13.36], [-4.32, 6.11, 15.52], [-2.16, 7.64, 15.52], [-2.16, 9.16, 17.68], [-4.32, 10.69, 17.68], [-4.32, 6.11, 19.84], [-2.16, 7.64, 19.84], [-2.16, 9.16, 22.0], [-4.32, 10.69, 22.0], [-4.31, 6.04, 24.23], [-2.19, 7.64, 24.18], [-2.18, 9.1, 26.41], [-4.28, 10.7, 26.34], [-4.45, 6.29, 28.49], [-2.14, 7.52, 28.54], [-4.33, 6.57, 7.38], [-6.49, 7.85, 6.6], [-6.48, 9.14, 8.94], [-4.32, 10.68, 9.07], [0.0, 0.01, 11.21], [-6.48, 7.66, 11.17], [-6.48, 9.16, 13.36], [0.0, 4.58, 13.36], [0.0, 0.0, 15.52], [-6.48, 7.64, 15.52], [2.16, 3.05, 17.68], [0.0, 4.58, 17.68], [0.0, 0.0, 19.84], [-6.48, 7.64, 19.84], [-6.48, 9.16, 22.0], [0.0, 4.58, 22.0], [-4.31, 12.21, 24.18], [-6.45, 7.58, 24.04], [-6.42, 9.24, 26.02], [0.01, 4.52, 26.21], [0.07, 0.34, 28.26], [-6.48, 7.89, 28.14], [-0.01, 0.46, 7.38], [-2.17, 1.74, 6.6], [-2.16, 3.03, 8.94], [0.0, 4.57, 9.07], [0.0, 6.12, 11.21], [-2.16, 1.55, 11.17], [-2.16, 3.05, 13.36], [-4.32, 4.58, 13.36], [0.0, 6.11, 15.52], [2.16, 7.64, 15.52], [-2.16, 3.05, 17.68], [-4.32, 4.58, 17.68], [0.0, 6.11, 19.84], [2.16, 7.64, 19.84], [-2.16, 3.05, 22.0], [-4.32, 4.58, 22.0], [-0.02, 6.14, 24.14], [-2.16, 1.54, 24.18], [-2.2, 3.07, 26.36], [-4.38, 4.55, 26.45], [0.05, 6.09, 28.29], [-2.17, 1.61, 28.55], [-6.76, 5.56, 49.4], [-1.82, 6.43, 49.4], [-2.09, 9.03, 48.8], [-6.44, 7.52, 48.29], [-3.01, 7.44, 48.3], [-5.57, 4.54, 48.3], [0.03, 7.53, 48.51], [-4.29, 5.98, 48.18], [-6.46, 4.95, 46.69], [-4.24, 8.51, 47.16], [-4.34, 3.47, 47.08], [-2.15, 7.0, 46.67], [-2.12, 4.45, 45.86], [-2.13, 9.03, 45.46], [-5.35, 9.03, 45.5], [-7.52, 5.97, 45.49], [-4.27, 5.95, 45.53], [-4.29, 10.57, 45.11], [-6.26, 5.44, 44.05], [-4.34, 8.01, 44.2], [-4.07, 3.89, 44.01], [-2.22, 6.47, 43.99], [-2.11, 9.03, 43.08], [-6.4, 7.48, 42.66], [-3.2, 7.51, 42.66], [-5.36, 4.46, 42.66], [-0.0, 7.54, 42.66], [-4.3, 6.0, 42.24], [-6.65, 5.03, 41.31], [-4.18, 8.56, 41.33], [-4.49, 3.5, 41.17], [-2.02, 7.03, 41.15], [-2.14, 4.47, 40.25], [-2.16, 9.07, 39.82], [-5.36, 9.04, 39.82], [-7.52, 5.98, 39.82], [-4.24, 5.95, 39.83], [-4.27, 10.56, 39.4], [-6.23, 5.42, 38.47], [-4.38, 7.99, 38.49], [-4.07, 3.89, 38.34], [-2.22, 6.47, 38.32], [-2.11, 9.03, 37.41], [-6.4, 7.48, 36.99], [-3.2, 7.51, 36.99], [-5.36, 4.46, 36.99], [-0.0, 7.54, 36.99], [-4.3, 6.0, 36.57], [-6.55, 5.03, 35.55], [-4.22, 8.54, 35.71], [-4.41, 3.44, 35.6], [-2.08, 7.0, 35.41], [-2.1, 4.44, 34.53], [-2.12, 9.08, 34.17], [-5.35, 9.02, 34.19], [-7.53, 6.01, 34.17], [-4.26, 5.99, 34.21], [-4.23, 10.54, 33.89], [-6.35, 5.5, 32.59], [-4.26, 7.97, 32.96], [-4.19, 4.05, 32.9], [-2.21, 6.41, 32.27], [-2.13, 9.12, 31.68], [-6.45, 7.56, 31.28], [-3.29, 7.61, 31.23], [-5.21, 4.41, 31.36], [-0.01, 7.5, 31.31], [-4.53, 5.98, 30.5], [-4.59, 8.67, 30.39], [-4.08, 3.39, 30.26], [-2.44, 2.5, 49.4], [-6.14, 9.48, 49.4], [2.23, 5.98, 48.8], [-2.12, 4.46, 48.29], [1.31, 4.39, 48.3], [-1.25, 1.48, 48.3], [-4.29, 10.59, 48.51], [0.03, 2.92, 48.18], [-2.14, 1.9, 46.69], [0.08, 5.46, 47.16], [-0.02, 0.42, 47.08], [2.17, 3.94, 46.67], [-6.44, 7.51, 45.86], [2.19, 5.98, 45.46], [-1.03, 5.97, 45.5], [-3.2, 2.92, 45.49], [0.05, 2.89, 45.53], [0.03, 7.52, 45.11], [-1.94, 2.38, 44.05], [-0.02, 4.96, 44.2], [0.25, 0.83, 44.01], [2.1, 3.41, 43.99], [2.21, 5.97, 43.08], [-2.08, 4.42, 42.66], [1.12, 4.46, 42.66], [-1.04, 1.4, 42.66], [-4.32, 10.6, 42.66], [0.02, 2.94, 42.24], [-2.33, 1.97, 41.31], [0.14, 5.5, 41.33], [-0.17, 0.44, 41.17], [2.3, 3.97, 41.15], [-6.46, 7.52, 40.25], [2.16, 6.01, 39.82], [-1.04, 5.98, 39.82], [-3.2, 2.93, 39.82], [0.08, 2.9, 39.83], [0.05, 7.5, 39.4], [-1.91, 2.36, 38.47], [-0.06, 4.94, 38.49], [0.25, 0.83, 38.34], [2.1, 3.41, 38.32], [2.21, 5.97, 37.41], [-2.08, 4.42, 36.99], [1.12, 4.46, 36.99], [-1.04, 1.4, 36.99], [-4.32, 10.6, 36.99], [0.02, 2.94, 36.57], [-2.25, 1.92, 35.48], [0.12, 5.52, 35.66], [-0.11, 0.4, 35.6], [2.26, 3.96, 35.46], [-6.49, 7.54, 34.51], [2.18, 5.99, 34.12], [-1.05, 5.97, 34.14], [-3.21, 2.94, 34.11], [0.02, 2.9, 34.16], [-0.03, 7.54, 33.72], [-2.14, 2.37, 32.48], [-0.01, 4.97, 32.89], [-0.01, 0.83, 32.89], [2.19, 3.51, 32.62], [2.19, 5.92, 31.51], [-2.13, 4.34, 31.02], [0.99, 4.47, 31.37], [-0.97, 1.32, 31.24], [-4.27, 10.54, 31.52], [0.11, 2.86, 31.01], [-0.1, 5.37, 30.06], [-8.33, 6.28, 30.18]], "relaxed_positions_A": [[-0.01, 6.57, 7.38], [-2.17, 7.85, 6.6], [-2.16, 9.14, 8.94], [-4.32, 4.57, 9.07], [-4.32, 6.12, 11.21], [-2.16, 7.66, 11.17], [-2.16, 9.16, 13.36], [-4.32, 10.69, 13.36], [-4.32, 6.11, 15.52], [-2.16, 7.64, 15.52], [-2.16, 9.16, 17.68], [-4.32, 10.69, 17.68], [-4.32, 6.11, 19.84], [-2.16, 7.64, 19.84], [-2.16, 9.16, 22.0], [-4.32, 10.69, 22.0], [-4.3, 6.03, 24.22], [-2.19, 7.64, 24.18], [-2.18, 9.1, 26.39], [-4.26, 10.72, 26.34], [-4.51, 6.32, 28.48], [-2.16, 7.49, 28.52], [-4.33, 6.57, 7.38], [-6.49, 7.85, 6.6], [-6.48, 9.14, 8.94], [-4.32, 10.68, 9.07], [0.0, 0.01, 11.21], [-6.48, 7.66, 11.17], [-6.48, 9.16, 13.36], [0.0, 4.58, 13.36], [0.0, 0.0, 15.52], [-6.48, 7.64, 15.52], [2.16, 3.05, 17.68], [0.0, 4.58, 17.68], [0.0, 0.0, 19.84], [-6.48, 7.64, 19.84], [-6.48, 9.16, 22.0], [0.0, 4.58, 22.0], [-4.3, 12.22, 24.17], [-6.44, 7.57, 24.03], [-6.39, 9.26, 25.97], [0.02, 4.52, 26.19], [0.09, 0.37, 28.23], [-6.5, 8.02, 28.17], [-0.01, 0.46, 7.38], [-2.17, 1.74, 6.6], [-2.16, 3.03, 8.94], [0.0, 4.57, 9.07], [0.0, 6.12, 11.21], [-2.16, 1.55, 11.17], [-2.16, 3.05, 13.36], [-4.32, 4.58, 13.36], [0.0, 6.11, 15.52], [2.16, 7.64, 15.52], [-2.16, 3.05, 17.68], [-4.32, 4.58, 17.68], [0.0, 6.11, 19.84], [2.16, 7.64, 19.84], [-2.16, 3.05, 22.0], [-4.32, 4.58, 22.0], [-0.02, 6.15, 24.13], [-2.16, 1.54, 24.19], [-2.21, 3.09, 26.35], [-4.39, 4.55, 26.46], [0.06, 6.06, 28.28], [-2.17, 1.58, 28.52], [-6.77, 5.55, 49.38], [-1.83, 6.42, 49.38], [-2.1, 9.03, 48.78], [-6.45, 7.51, 48.28], [-3.01, 7.43, 48.28], [-5.57, 4.53, 48.28], [0.03, 7.52, 48.5], [-4.29, 5.97, 48.17], [-6.46, 4.94, 46.67], [-4.25, 8.5, 47.15], [-4.34, 3.47, 47.06], [-2.15, 6.99, 46.65], [-2.12, 4.44, 45.84], [-2.14, 9.02, 45.44], [-5.36, 9.02, 45.49], [-7.52, 5.97, 45.47], [-4.27, 5.94, 45.51], [-4.3, 10.57, 45.09], [-6.26, 5.43, 44.04], [-4.34, 8.0, 44.19], [-4.08, 3.88, 43.99], [-2.23, 6.46, 43.98], [-2.11, 9.02, 43.07], [-6.4, 7.47, 42.64], [-3.2, 7.5, 42.64], [-5.36, 4.45, 42.64], [-0.0, 7.53, 42.65], [-4.3, 5.99, 42.22], [-6.66, 5.02, 41.3], [-4.18, 8.55, 41.31], [-4.5, 3.49, 41.16], [-2.03, 7.02, 41.14], [-2.14, 4.46, 40.23], [-2.17, 9.06, 39.81], [-5.36, 9.03, 39.81], [-7.52, 5.98, 39.81], [-4.24, 5.95, 39.81], [-4.27, 10.55, 39.39], [-6.24, 5.41, 38.46], [-4.38, 7.99, 38.48], [-4.08, 3.88, 38.32], [-2.23, 6.46, 38.3], [-2.11, 9.02, 37.4], [-6.4, 7.47, 36.97], [-3.2, 7.5, 36.97], [-5.36, 4.45, 36.97], [-0.0, 7.53, 36.98], [-4.3, 5.99, 36.55], [-6.56, 5.01, 35.55], [-4.23, 8.54, 35.71], [-4.41, 3.43, 35.6], [-2.09, 7.0, 35.4], [-2.09, 4.43, 34.53], [-2.13, 9.08, 34.14], [-5.35, 9.02, 34.18], [-7.54, 5.99, 34.16], [-4.26, 5.98, 34.19], [-4.24, 10.53, 33.87], [-6.34, 5.48, 32.61], [-4.24, 7.97, 32.96], [-4.19, 4.03, 32.9], [-2.21, 6.4, 32.31], [-2.13, 9.11, 31.67], [-6.45, 7.54, 31.3], [-3.27, 7.59, 31.21], [-5.21, 4.4, 31.35], [0.0, 7.49, 31.3], [-4.53, 5.97, 30.51], [-4.58, 8.65, 30.39], [-4.07, 3.38, 30.26], [-2.45, 2.5, 49.38], [-6.15, 9.47, 49.38], [2.22, 5.97, 48.78], [-2.13, 4.46, 48.28], [1.31, 4.38, 48.28], [-1.25, 1.48, 48.28], [-4.29, 10.58, 48.5], [0.03, 2.91, 48.17], [-2.14, 1.89, 46.67], [0.07, 5.45, 47.15], [-0.02, 0.41, 47.06], [2.17, 3.93, 46.65], [-6.44, 7.5, 45.84], [2.18, 5.97, 45.44], [-1.03, 5.97, 45.49], [-3.2, 2.91, 45.47], [0.05, 2.88, 45.51], [0.02, 7.51, 45.09], [-1.94, 2.38, 44.04], [-0.02, 4.95, 44.19], [0.25, 0.83, 43.99], [2.09, 3.4, 43.98], [2.21, 5.97, 43.07], [-2.08, 4.42, 42.64], [1.12, 4.45, 42.64], [-1.04, 1.39, 42.64], [-4.33, 10.59, 42.65], [0.02, 2.94, 42.22], [-2.34, 1.96, 41.3], [0.14, 5.5, 41.31], [-0.18, 0.44, 41.16], [2.29, 3.97, 41.14], [-6.46, 7.52, 40.23], [2.15, 6.01, 39.81], [-1.04, 5.98, 39.81], [-3.2, 2.92, 39.81], [0.08, 2.89, 39.81], [0.05, 7.49, 39.39], [-1.92, 2.35, 38.46], [-0.06, 4.93, 38.48], [0.25, 0.83, 38.32], [2.09, 3.4, 38.3], [2.21, 5.97, 37.4], [-2.08, 4.42, 36.97], [1.12, 4.45, 36.97], [-1.04, 1.39, 36.97], [-4.33, 10.59, 36.98], [0.02, 2.94, 36.55], [-2.26, 1.91, 35.48], [0.11, 5.52, 35.67], [-0.11, 0.39, 35.6], [2.26, 3.96, 35.45], [-6.48, 7.53, 34.51], [2.18, 5.98, 34.1], [-1.05, 5.97, 34.12], [-3.22, 2.93, 34.11], [0.01, 2.9, 34.12], [-0.04, 7.53, 33.71], [-2.13, 2.36, 32.51], [0.01, 4.98, 32.9], [-0.01, 0.82, 32.88], [2.19, 3.49, 32.61], [2.19, 5.91, 31.52], [-2.12, 4.33, 31.03], [0.99, 4.46, 31.36], [-0.97, 1.3, 31.21], [-4.28, 10.53, 31.48], [0.09, 2.87, 31.06], [-0.11, 5.35, 30.06], [-8.32, 6.29, 30.17]], "largest_force_eV_per_A": 0.045}, "notes_on_the_results": {"warnings": ["LaGaO₃'s bare levels, and so the dipole, are those of its partly filled plane, and may be far from a real surface's. So may the line-up, where the crystals hardly bond."]}, "run_times": ["structure search with the learned potential PET-MAD and D3 (206 atoms): 803 s on 16 vCPUs (AMD EPYC).", "r²SCAN+rVV10 potentials and edges of a bulk crystal in our DFT code, 2 runs (2 to 20 atoms): 4 to 6 s each on 16 vCPUs (AMD EPYC).", "HSE06 band edges of a bulk crystal in our DFT code (2 atoms): 8 s on 16 vCPUs (AMD EPYC).", "HSE06 band edges of a bulk crystal in our DFT code (20 atoms): 12 s on 60 vCPUs (AMD EPYC).", "r²SCAN+rVV10 relaxation of a slab in our DFT code, 5 runs (66 to 206 atoms): 68 to 2,549 s each on 16 vCPUs (Intel Xeon).", "r²SCAN+rVV10 single point of a slab in our DFT code, 5 runs (66 to 206 atoms): 110 to 821 s each on 16 vCPUs (Intel Xeon)."]}